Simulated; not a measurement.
{"series": "Adsorption of SiH2Cl2 on bare oxides", "what_changes": "the oxide", "about": "These values are gathered from the members' own records, and the series may have further members that aren't given here. A pair of members is compared in the methods that have both. The methods disagree on it if two put it in opposite orders, each by more than any stated margin, and it's otherwise too close to tell if one is within that margin. Signs are counted likewise. A percentage is null where the mean size is within the margin. Agreement between methods doesn't show that they're right.", "quantities": [{"quantity": "adsorption energy, in eV", "methods_and_checks": ["Plane-wave PAW DFT, with one adsorbate in a periodic slab's cell. A learned potential proposed the poses, r²SCAN+rVV10 relaxed the best, and the other functionals took its lowest structure, which they relaxed again on metals and left as it was elsewhere, so another form may be lower in them. Each value is for the lowest structure found in which the adsorbate stays whole, counted from the clean slab and the free adsorbate, and is negative for binding. A member that reacted in every start, or in effect in its lowest structure, is missing. Reactions weren't searched for and no barrier was calculated, so a member with no remark on a lower product may be only metastable too. Members can also differ in their cell, as each one's coverage shows, and unlike surfaces in their slab's thickness and in how fully they're ended."], "members": [{"member": "bare MgO(100)", "note": "0.7 per nm²; Si bonded to the surface's O at 1.68 Å, with 1 Mg–O bond of the slab opened; its class is unchecked against measurements", "r²SCAN+rVV10": -1.45, "rev-vdW-DF2": -1.18, "RPBE-D3": -1.42, "HSE06-D3": -1.78, "ωB97M-V": -1.45}, {"member": "bare α-Al₂O₃(0001)", "note": "0.7 per nm²; Si bonded to the surface's O at 1.70 Å; the search also met a lower product of a reaction, at -3.14 eV in r²SCAN+rVV10; its class is unchecked against measurements", "r²SCAN+rVV10": -1.19, "rev-vdW-DF2": -1.02, "RPBE-D3": -1.08, "HSE06-D3": -1.3, "ωB97M-V": -1.09}, {"member": "bare anatase TiO₂(101)", "note": "0.9 per nm²; Cl bonded to the surface's Ti at 2.95 Å; the search also met a lower product of a reaction, at -1.56 eV in r²SCAN+rVV10; its class is unchecked against measurements", "r²SCAN+rVV10": -0.74, "rev-vdW-DF2": -0.59, "RPBE-D3": -0.56, "HSE06-D3": -0.85, "ωB97M-V": -0.79}, {"member": "bare NiO(100)", "note": "0.7 per nm²; Si bonded to the surface's O at 1.68 Å; its class is unchecked against measurements", "r²SCAN+rVV10": -1.68, "rev-vdW-DF2": -1.51, "RPBE-D3": -1.48, "HSE06-D3": -1.76}, {"member": "bare Cu₂O(111)", "note": "0.8 per nm²; Cl bonded to the surface's Cu at 2.15 Å, with 1 Si–Cl bond much stretched; counted from a metastable form of the clean slab; its class is unchecked against measurements; its own record has a doubt. ", "r²SCAN+rVV10": -2.34, "rev-vdW-DF2": -2.07, "RPBE-D3": -2.1, "HSE06-D3": -2.69, "ωB97M-V": -2.63}, {"member": "bare wurtzite ZnO(10-10)", "note": "0.7 per nm²; Si bonded to the surface's O at 1.62 Å, with 1 Si–Cl bond much stretched, with 1 Zn–O bond of the slab opened; its class is unchecked against measurements; its own record has a doubt", "r²SCAN+rVV10": -2.71, "rev-vdW-DF2": -2.39, "RPBE-D3": -2.41, "HSE06-D3": -2.89, "ωB97M-V": -2.82}, {"member": "bare β-Ga₂O₃(010)", "note": "0.7 per nm²; Si bonded to the surface's O at 1.66 Å; counted from a metastable form of the clean slab; the search also met a lower product of a reaction, at -4.04 eV in r²SCAN+rVV10; its class is unchecked against measurements", "r²SCAN+rVV10": -2.14, "rev-vdW-DF2": -1.8, "RPBE-D3": -1.48, "HSE06-D3": -2.17, "ωB97M-V": -2.17}, {"member": "bare monoclinic ZrO₂(-111)", "note": "0.8 per nm²; Si bonded to the surface's O at 1.64 Å; the search also met a lower product of a reaction, at -2.72 eV in r²SCAN+rVV10; its class is unchecked against measurements", "r²SCAN+rVV10": -1.53, "rev-vdW-DF2": -1.21, "RPBE-D3": -1.02, "HSE06-D3": -1.76, "ωB97M-V": -1.6}, {"member": "bare α-MoO₃(010)", "note": "0.8 per nm²; no bond to the surface; the search also met a lower product of a reaction, at -1.96 eV in r²SCAN+rVV10; that product may have a partly filled band, so its energy may depend more than usual on the coverage; its class is unchecked against measurements; its own record has a doubt", "r²SCAN+rVV10": -0.31, "rev-vdW-DF2": -0.24, "RPBE-D3": -0.27, "HSE06-D3": -0.37, "ωB97M-V": -0.32}, {"member": "bare bixbyite In₂O₃(111)", "note": "0.6 per nm²; Si bonded to the surface's O at 1.78 Å; the search also met a lower product of a reaction, at -3.11 eV in r²SCAN+rVV10; its class is unchecked against measurements", "r²SCAN+rVV10": -0.99, "rev-vdW-DF2": -0.69, "RPBE-D3": -0.55, "HSE06-D3": -1.17, "ωB97M-V": -1.01}, {"member": "bare rutile SnO₂(110)", "note": "0.8 per nm²; Cl partly bonded to the surface's Sn at 2.83 Å; the search also met a lower product of a reaction, at -3.48 eV in r²SCAN+rVV10; that product may have a partly filled band, so its energy may depend more than usual on the coverage; its class is unchecked against measurements; its own record has a doubt", "r²SCAN+rVV10": -1.15, "rev-vdW-DF2": -0.91, "RPBE-D3": -0.73, "HSE06-D3": -1.22, "ωB97M-V": -1.25}, {"member": "bare hexagonal La₂O₃(0001)", "note": "0.8 per nm²; Cl bonded to the surface's La at 3.02 Å; the search also met a lower product of a reaction, at -2.38 eV in r²SCAN+rVV10; its class is unchecked against measurements", "r²SCAN+rVV10": -1.34, "rev-vdW-DF2": -1.08, "RPBE-D3": -0.87, "HSE06-D3": -1.68, "ωB97M-V": -1.36}, {"member": "bare monoclinic WO₃(001)", "note": "0.9 per nm²; Cl bonded to the surface's W at 2.98 Å; the search also met a lower product of a reaction, at -1.85 eV in r²SCAN+rVV10; that product may have a partly filled band, so its energy may depend more than usual on the coverage; its class is unchecked against measurements", "r²SCAN+rVV10": -0.62, "rev-vdW-DF2": -0.49, "RPBE-D3": -0.49, "HSE06-D3": -0.69, "ωB97M-V": -0.64}], "agreement": {"margin": 0.05, "all methods": {"on_each_member's_sign": {"agree": 13, "disagree": 0}, "on_each_pair's_order": {"agree": 69, "disagree": 4, "too_close_to_tell": 5}}, "rev-vdW-DF2 against r²SCAN+rVV10": {"on_each_member's_sign": {"agree": 13, "disagree": 0}, "on_each_pair's_order": {"agree": 76, "disagree": 0, "too_close_to_tell": 2}, "mean_difference": 0.232, "mean_absolute_difference_as_percent_of_the_mean_size": 16.5, "mean_absolute_difference_in_changes_between_members_as_percent_of_their_mean_size": 12.2}, "RPBE-D3 against r²SCAN+rVV10": {"on_each_member's_sign": {"agree": 13, "disagree": 0}, "on_each_pair's_order": {"agree": 72, "disagree": 3, "too_close_to_tell": 3}, "mean_difference": 0.287, "mean_absolute_difference_as_percent_of_the_mean_size": 20.5, "mean_absolute_difference_in_changes_between_members_as_percent_of_their_mean_size": 28.7}, "HSE06-D3 against r²SCAN+rVV10": {"on_each_member's_sign": {"agree": 13, "disagree": 0}, "on_each_pair's_order": {"agree": 73, "disagree": 0, "too_close_to_tell": 5}, "mean_difference": -0.165, "mean_absolute_difference_as_percent_of_the_mean_size": 11.8, "mean_absolute_difference_in_changes_between_members_as_percent_of_their_mean_size": 16.1}, "ωB97M-V against r²SCAN+rVV10": {"on_each_member's_sign": {"agree": 12, "disagree": 0}, "on_each_pair's_order": {"agree": 65, "disagree": 0, "too_close_to_tell": 1}, "mean_difference": -0.0517, "mean_absolute_difference_as_percent_of_the_mean_size": 5.0, "mean_absolute_difference_in_changes_between_members_as_percent_of_their_mean_size": 11.3}}}]}